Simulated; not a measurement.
{"series": "Core-level shifts of the host's atoms around a guest on a site of Cu next to Zn on a site of Cu in cuprite Cu₂O", "what_changes": "the guest and the charge, and with them at times the shape or the kind of site", "about": "These values are gathered from the members' own records, and the series may have further members that aren't given here. A pair of members is compared in the methods that have both. The methods disagree on it if two put it in opposite orders, each by more than any stated margin, and it's otherwise too close to tell if one is within that margin. Signs are counted likewise. A percentage is null where the mean size is within the margin. Agreement between methods doesn't show that they're right.", "quantities": [{"quantity": "the O 1s shift of any O that is bonded to H, or else of the defect's own O, or else of the one whose bonds it changes most, or if our count of bonds finds none, of the one within 5.5 Å that has the largest initial-state shift, against its own site in the perfect crystal (or, if it's on none, the mean of the sites), in eV", "methods_and_checks": ["Each is a ΔSCF shift in VASP, with a whole core hole, on r²SCAN's structure in a cell of 120 sites, and is positive for a higher binding energy. A small v is a vacancy. This method missed its lab check: r²SCAN's shifts of hosts' atoms were a mean 56% off those measured for the same bonds at surfaces, at interfaces and in films, mostly too large at charged defects and too small at neutral ones, and its shifts of guests were 89% off. That of Si–H in silicon had the wrong sign, and no metal's line was checked."], "members": [{"member": "Na_Cu–Zn_Cu(+1)", "note": "The O is on or near a site of its own, 1.8 Å from the nearest part of the defect, and has 1 Zn at 1.83 Å, 2 Cu at 1.83 Å and 1 Na at 2.12 Å. Another O's initial-state shift in r²SCAN is the other way, -0.54 eV against this one's +0.02.", "r²SCAN": 0.04, "HSE06": 0.18, "PBEsol": -0.02}, {"member": "Na_Cu–Zn_Cu(-1)", "note": "The O is on or near a site of its own, 2.1 Å from the nearest part of the defect, and has 3 Cu at 1.84 to 1.91 Å, 1 Zn at 2.05 Å and 1 Na at 2.48 Å. With the hole the far atoms feel only part of the charge that they do of a hole in the perfect crystal (73% in r²SCAN). So some charge may have fallen towards that hole, or another final state may lie close by, and this shift is less sure.", "r²SCAN": -1.03, "HSE06": -1.17, "PBEsol": -0.99}, {"member": "Zn_Cu–Zn_Cu(0)", "note": "The O is on or near a site of its own, 2.0 Å from the nearest part of the defect, and has 3 Cu at 1.82 to 1.89 Å and 1 Zn at 1.96 Å.", "r²SCAN": -0.47, "HSE06": -0.5, "PBEsol": -0.45}], "agreement": {"margin": 0.1, "all methods": {"on_each_member's_sign": {"agree": 2, "disagree": 0, "too_close_to_tell": 1}, "on_each_pair's_order": {"agree": 3, "disagree": 0}}, "HSE06 against r²SCAN": {"on_each_member's_sign": {"agree": 2, "disagree": 0, "too_close_to_tell": 1}, "on_each_pair's_order": {"agree": 3, "disagree": 0}, "mean_difference": -0.01, "mean_absolute_difference_as_percent_of_the_mean_size": 20.1, "mean_absolute_difference_in_changes_between_members_as_percent_of_their_mean_size": 26.2}, "PBEsol against r²SCAN": {"on_each_member's_sign": {"agree": 2, "disagree": 0, "too_close_to_tell": 1}, "on_each_pair's_order": {"agree": 3, "disagree": 0}, "mean_difference": 0.0, "mean_absolute_difference_as_percent_of_the_mean_size": 7.8, "mean_absolute_difference_in_changes_between_members_as_percent_of_their_mean_size": 9.3}}}]}